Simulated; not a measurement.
{"series": "The (110) films of Mo (bcc), with F on the upper face", "what_changes": "the thickness", "about": "These values are gathered from the members' own records, and the series may have further members that aren't given here. A pair of members is compared in the methods that have both. The methods disagree on it if two put it in opposite orders, each by more than any stated margin, and it's otherwise too close to tell if one is within that margin. Signs are counted likewise. A percentage is null where the mean size is within the margin. Agreement between methods doesn't show that they're right.", "quantities": [{"quantity": "the ballistic conductance per area along [1-1-1], in 1/(fΩ m²)", "methods_and_checks": ["Plane-wave DFT in VASP, for perfect, free-standing cuts through the crystal, relaxed in r²SCAN, and scaled to each other method's lattice. The cover has one atom in every 2 repeats of the bare film, or 7.1 per nm². It's perfectly ordered, so it changes the bands but scatters nothing. Its atoms lie 3.2 Å apart, in rows that are 4.5 Å apart and run at 55° to [1-1-1] and 0° to [001]. Sizes are nominal. The ballistic conductance counts the open channels at 300 K, and isn't a resistivity. It hasn't been checked against measurements."], "members": [{"member": "0.67 nm, of Mo6F", "r²SCAN": 0.981, "PBEsol": 1.02, "RPBE": 0.975}, {"member": "1.12 nm, of Mo10F", "r²SCAN": 0.991, "PBEsol": 1.09, "RPBE": 1.04}, {"member": "1.78 nm, of Mo16F", "r²SCAN": 1.04, "PBEsol": 1.09, "RPBE": 1.04}, {"member": "2.90 nm, of Mo26F", "r²SCAN": 1.04, "PBEsol": 1.11, "RPBE": 1.05}], "agreement": {"margin": 0.04, "all methods": {"on_each_member's_sign": {"agree": 4, "disagree": 0}, "on_each_pair's_order": {"agree": 2, "disagree": 0, "too_close_to_tell": 4}}, "PBEsol against r²SCAN": {"on_each_member's_sign": {"agree": 4, "disagree": 0}, "on_each_pair's_order": {"agree": 2, "disagree": 0, "too_close_to_tell": 4}, "mean_difference": 0.0645, "mean_absolute_difference_as_percent_of_the_mean_size": 6.4, "mean_absolute_difference_in_changes_between_members_as_percent_of_their_mean_size": null}, "RPBE against r²SCAN": {"on_each_member's_sign": {"agree": 4, "disagree": 0}, "on_each_pair's_order": {"agree": 2, "disagree": 0, "too_close_to_tell": 4}, "mean_difference": 0.0133, "mean_absolute_difference_as_percent_of_the_mean_size": 1.6, "mean_absolute_difference_in_changes_between_members_as_percent_of_their_mean_size": null}}}, {"quantity": "the ballistic conductance per area along [001], in 1/(fΩ m²)", "methods_and_checks": ["Plane-wave DFT in VASP, for perfect, free-standing cuts through the crystal, relaxed in r²SCAN, and scaled to each other method's lattice. The cover has one atom in every 2 repeats of the bare film, or 7.1 per nm². It's perfectly ordered, so it changes the bands but scatters nothing. Its atoms lie 3.2 Å apart, in rows that are 4.5 Å apart and run at 55° to [1-1-1] and 0° to [001]. Sizes are nominal. The ballistic conductance counts the open channels at 300 K, and isn't a resistivity. It hasn't been checked against measurements."], "members": [{"member": "0.67 nm, of Mo6F", "r²SCAN": 1.09, "PBEsol": 1.12, "RPBE": 1.08}, {"member": "1.12 nm, of Mo10F", "r²SCAN": 0.996, "PBEsol": 1.12, "RPBE": 1.03}, {"member": "1.78 nm, of Mo16F", "r²SCAN": 1.05, "PBEsol": 1.1, "RPBE": 1.05}, {"member": "2.90 nm, of Mo26F", "r²SCAN": 1.04, "PBEsol": 1.09, "RPBE": 1.04}], "agreement": {"margin": 0.04, "all methods": {"on_each_member's_sign": {"agree": 4, "disagree": 0}, "on_each_pair's_order": {"agree": 0, "disagree": 0, "too_close_to_tell": 6}}, "PBEsol against r²SCAN": {"on_each_member's_sign": {"agree": 4, "disagree": 0}, "on_each_pair's_order": {"agree": 0, "disagree": 0, "too_close_to_tell": 6}, "mean_difference": 0.0635, "mean_absolute_difference_as_percent_of_the_mean_size": 6.1, "mean_absolute_difference_in_changes_between_members_as_percent_of_their_mean_size": 96.6}, "RPBE against r²SCAN": {"on_each_member's_sign": {"agree": 4, "disagree": 0}, "on_each_pair's_order": {"agree": 1, "disagree": 0, "too_close_to_tell": 5}, "mean_difference": 0.006, "mean_absolute_difference_as_percent_of_the_mean_size": 1.1, "mean_absolute_difference_in_changes_between_members_as_percent_of_their_mean_size": 45.2}}}, {"quantity": "the adsorption energy over half a molecule, in eV", "methods_and_checks": ["Plane-wave DFT in VASP, for perfect, free-standing cuts through the crystal, relaxed in r²SCAN, and scaled to each other method's lattice. The cover has one atom in every 2 repeats of the bare film, or 7.1 per nm². It's perfectly ordered, so it changes the bands but scatters nothing. Its atoms lie 3.2 Å apart, in rows that are 4.5 Å apart and run at 55° to [1-1-1] and 0° to [001]. Sizes are nominal. The ballistic conductance counts the open channels at 300 K, and isn't a resistivity. It hasn't been checked against measurements."], "members": [{"member": "0.67 nm, of Mo6F", "r²SCAN": -4.33, "PBEsol": -4.09, "RPBE": -3.83}, {"member": "1.12 nm, of Mo10F", "r²SCAN": -4.3, "PBEsol": -4.08, "RPBE": -3.8}, {"member": "1.78 nm, of Mo16F", "r²SCAN": -4.29, "PBEsol": -4.06, "RPBE": -3.79}, {"member": "2.90 nm, of Mo26F", "r²SCAN": -4.31, "PBEsol": -4.07, "RPBE": -3.8}], "agreement": {"margin": 0.03, "all methods": {"on_each_member's_sign": {"agree": 4, "disagree": 0}, "on_each_pair's_order": {"agree": 0, "disagree": 0, "too_close_to_tell": 6}}, "PBEsol against r²SCAN": {"on_each_member's_sign": {"agree": 4, "disagree": 0}, "on_each_pair's_order": {"agree": 0, "disagree": 0, "too_close_to_tell": 6}, "mean_difference": 0.232, "mean_absolute_difference_as_percent_of_the_mean_size": 5.4, "mean_absolute_difference_in_changes_between_members_as_percent_of_their_mean_size": null}, "RPBE against r²SCAN": {"on_each_member's_sign": {"agree": 4, "disagree": 0}, "on_each_pair's_order": {"agree": 1, "disagree": 0, "too_close_to_tell": 5}, "mean_difference": 0.502, "mean_absolute_difference_as_percent_of_the_mean_size": 11.7, "mean_absolute_difference_in_changes_between_members_as_percent_of_their_mean_size": null}}}]}